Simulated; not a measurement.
{"series": "Wet etching by peracetic acid with HF, as an oxidant, with 3 further water molecules: Si–Si bonds of a centre with F in cages cut from silicon", "what_changes": "the site", "about": "These values are gathered from the members' own records, and the series may have further members that aren't given here. A pair of members is compared in the methods that have both. The methods disagree on it if two put it in opposite orders, each by more than any stated margin, and it's otherwise too close to tell if one is within that margin. Signs are counted likewise. A percentage is null where the mean size is within the margin. Agreement between methods doesn't show that they're right.", "quantities": [{"quantity": "the free-energy barrier at 25 °C, in kJ/mol, as the largest rise from the separate reactants, their complex or an intermediate", "methods_and_checks": ["Each cluster is a free molecule, whose name gives the bond that breaks after a dash, or as atoms 1 and 2 of its SMILES, and one step's rate isn't a film's etch rate. The functionals' values are def2-TZVPD single points by PySCF 2.15.1, in SMD water unless another continuum is named, on B3LYP-D4's structures, which a learned potential proposed, and with B3LYP-D4's vibrations. Any CCSD(T) is Psi4 1.11's DLPNO, with MP2's correction to the basis limit and ωB97M-V's solvation. The separate reactants are the cluster alone, and the etchant with its waters, each at 1 mol/L but for water, which is pure. Every method's barrier is along the path whose top is the lowest found by ωB97M-V, though it may start from a minimum beside that path, and every method's highest free energy is on that same path, which needn't be the lowest by the other methods. These calculations missed their check against measurements. ωB97M-V's barriers are 13 kJ/mol (17%) off on average for molecules in water, and order 49 of 53 clearly different pairs rightly, but its differences are about as far off as the measured ones are large. Against films' etch rates it's 27 kJ/mol (30%) off for Si, Ge and their compounds, and 44 (54%) too low for metals' oxides. It orders only 24 of 35 clear pairs of films rightly, and wrongly makes nitride faster than silica in dilute HF, and Ge slower than Si in H₂O₂.", "In our oxidations by peroxides, ωB97M-V is on average 14 kJ/mol (about 12% of the barrier) above CCSD(T) at 100 highest saddles whose O–O is over 1.7 Å, by up to 49, but on average level with it at 292 shorter ones. So a barrier with a long O–O is probably too high, and its choice between two mechanisms with unlike O–O lengths is unreliable.", "The products' complex is the lowest oxidised form that was found, which may lie further steps beyond the last saddle.", "The etchant's parts start together, and the cost of bringing them together from a dilute bath is left out."], "members": [{"member": "SiF–Si at a corner of a ten-atom cage cut from silicon and capped with H, as on a (111) face", "note": "Oxidation in several steps. Its zero leaves out the coming together of C₂H₄O₃ and HF from a dilute bath, whose free energy is +7 kJ/mol by ωB97M-V at 1 mol/L, from three waters round each.", "ωB97M-V": 85.7, "PBE0-D3(BJ)": 76.9, "r²SCAN-D4": 61.6, "LC-ωPBE-D3(BJ)": 102.2, "ωB97M-V in C-PCM": 93.8}, {"member": "SiF₂–Si on an edge of a ten-atom cage cut from silicon and capped with H, as on a (100) face", "note": "Oxidation in several steps. Its zero leaves out the coming together of C₂H₄O₃ and HF from a dilute bath, whose free energy is +7 kJ/mol by ωB97M-V at 1 mol/L, from three waters round each.", "ωB97M-V": 57.8, "PBE0-D3(BJ)": 49.1, "r²SCAN-D4": 36.1, "LC-ωPBE-D3(BJ)": 72.3, "ωB97M-V in C-PCM": 70.2}], "agreement": {"margin": 4.0, "all methods": {"on_each_member's_sign": {"agree": 2, "disagree": 0}, "on_each_pair's_order": {"agree": 1, "disagree": 0}}, "PBE0-D3(BJ) against ωB97M-V": {"on_each_member's_sign": {"agree": 2, "disagree": 0}, "on_each_pair's_order": {"agree": 1, "disagree": 0}, "mean_difference": -8.75, "mean_absolute_difference_as_percent_of_the_mean_size": 12.2, "mean_absolute_difference_in_changes_between_members_as_percent_of_their_mean_size": 0.4}, "r²SCAN-D4 against ωB97M-V": {"on_each_member's_sign": {"agree": 2, "disagree": 0}, "on_each_pair's_order": {"agree": 1, "disagree": 0}, "mean_difference": -22.9, "mean_absolute_difference_as_percent_of_the_mean_size": 31.9, "mean_absolute_difference_in_changes_between_members_as_percent_of_their_mean_size": 8.6}, "LC-ωPBE-D3(BJ) against ωB97M-V": {"on_each_member's_sign": {"agree": 2, "disagree": 0}, "on_each_pair's_order": {"agree": 1, "disagree": 0}, "mean_difference": 15.5, "mean_absolute_difference_as_percent_of_the_mean_size": 21.6, "mean_absolute_difference_in_changes_between_members_as_percent_of_their_mean_size": 7.2}, "ωB97M-V in C-PCM against ωB97M-V": {"on_each_member's_sign": {"agree": 2, "disagree": 0}, "on_each_pair's_order": {"agree": 1, "disagree": 0}, "mean_difference": 10.2, "mean_absolute_difference_as_percent_of_the_mean_size": 14.3, "mean_absolute_difference_in_changes_between_members_as_percent_of_their_mean_size": 15.4}}}, {"quantity": "the path's highest free energy above the separate reactants at 25 °C, in kJ/mol", "methods_and_checks": ["Each cluster is a free molecule, whose name gives the bond that breaks after a dash, or as atoms 1 and 2 of its SMILES, and one step's rate isn't a film's etch rate. The functionals' values are def2-TZVPD single points by PySCF 2.15.1, in SMD water unless another continuum is named, on B3LYP-D4's structures, which a learned potential proposed, and with B3LYP-D4's vibrations. Any CCSD(T) is Psi4 1.11's DLPNO, with MP2's correction to the basis limit and ωB97M-V's solvation. The separate reactants are the cluster alone, and the etchant with its waters, each at 1 mol/L but for water, which is pure. Every method's barrier is along the path whose top is the lowest found by ωB97M-V, though it may start from a minimum beside that path, and every method's highest free energy is on that same path, which needn't be the lowest by the other methods. These calculations missed their check against measurements. ωB97M-V's barriers are 13 kJ/mol (17%) off on average for molecules in water, and order 49 of 53 clearly different pairs rightly, but its differences are about as far off as the measured ones are large. Against films' etch rates it's 27 kJ/mol (30%) off for Si, Ge and their compounds, and 44 (54%) too low for metals' oxides. It orders only 24 of 35 clear pairs of films rightly, and wrongly makes nitride faster than silica in dilute HF, and Ge slower than Si in H₂O₂.", "In our oxidations by peroxides, ωB97M-V is on average 14 kJ/mol (about 12% of the barrier) above CCSD(T) at 100 highest saddles whose O–O is over 1.7 Å, by up to 49, but on average level with it at 292 shorter ones. So a barrier with a long O–O is probably too high, and its choice between two mechanisms with unlike O–O lengths is unreliable.", "The products' complex is the lowest oxidised form that was found, which may lie further steps beyond the last saddle.", "The etchant's parts start together, and the cost of bringing them together from a dilute bath is left out."], "members": [{"member": "SiF–Si at a corner of a ten-atom cage cut from silicon and capped with H, as on a (111) face", "ωB97M-V": 85.7, "PBE0-D3(BJ)": 76.9, "r²SCAN-D4": 61.6, "LC-ωPBE-D3(BJ)": 102.2, "ωB97M-V in C-PCM": 93.8}, {"member": "SiF₂–Si on an edge of a ten-atom cage cut from silicon and capped with H, as on a (100) face", "ωB97M-V": 57.8, "PBE0-D3(BJ)": 49.1, "r²SCAN-D4": 36.1, "LC-ωPBE-D3(BJ)": 72.3, "ωB97M-V in C-PCM": 70.2}], "agreement": {"margin": 4.0, "all methods": {"on_each_member's_sign": {"agree": 2, "disagree": 0}, "on_each_pair's_order": {"agree": 1, "disagree": 0}}, "PBE0-D3(BJ) against ωB97M-V": {"on_each_member's_sign": {"agree": 2, "disagree": 0}, "on_each_pair's_order": {"agree": 1, "disagree": 0}, "mean_difference": -8.75, "mean_absolute_difference_as_percent_of_the_mean_size": 12.2, "mean_absolute_difference_in_changes_between_members_as_percent_of_their_mean_size": 0.4}, "r²SCAN-D4 against ωB97M-V": {"on_each_member's_sign": {"agree": 2, "disagree": 0}, "on_each_pair's_order": {"agree": 1, "disagree": 0}, "mean_difference": -22.9, "mean_absolute_difference_as_percent_of_the_mean_size": 31.9, "mean_absolute_difference_in_changes_between_members_as_percent_of_their_mean_size": 8.6}, "LC-ωPBE-D3(BJ) against ωB97M-V": {"on_each_member's_sign": {"agree": 2, "disagree": 0}, "on_each_pair's_order": {"agree": 1, "disagree": 0}, "mean_difference": 15.5, "mean_absolute_difference_as_percent_of_the_mean_size": 21.6, "mean_absolute_difference_in_changes_between_members_as_percent_of_their_mean_size": 7.2}, "ωB97M-V in C-PCM against ωB97M-V": {"on_each_member's_sign": {"agree": 2, "disagree": 0}, "on_each_pair's_order": {"agree": 1, "disagree": 0}, "mean_difference": 10.2, "mean_absolute_difference_as_percent_of_the_mean_size": 14.3, "mean_absolute_difference_in_changes_between_members_as_percent_of_their_mean_size": 15.4}}}]}